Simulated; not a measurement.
{"series": "P in silicides, at vacancies", "what_changes": "the host", "about": "These values are gathered from the members' own records, and the series may have further members that aren't given here. A pair of members is compared in the methods that have both. The methods disagree on it if two put it in opposite orders, each by more than any stated margin, and it's otherwise too close to tell if one is within that margin. Signs are counted likewise. A percentage is null where the mean size is within the margin. Agreement between methods doesn't show that they're right.", "quantities": [{"quantity": "the static solution energy from the guest's element, with the removed atom going to its own pure element, in eV", "methods_and_checks": ["The guest's element is taken as P₂ gas, which is not its standard state. Calculated in VASP, in an ideal crystal, at r²SCAN's structures, which began from learned potentials' searches. The other methods are single points. We found no sound measurement for this sort of guest and host, so these values are unchecked."], "members": [{"member": "C49 TiSi₂ (Si site)", "note": "In the lowest interstitial at least one of the host's atoms has left its own site, which may take a high barrier. The values assume that such an atom stays near, though it may go off altogether and leave the guest with a vacancy. By the quicker settings, the guest in the undisturbed crystal lies about 0.9 eV higher, and would have a higher solution energy, a stronger binding to vacancies and perhaps a lower barrier, by up to that much. Si has 2 kinds of site, and its lowest vacancy found is on the Wyckoff site 4c with or without the guest. Its own record lists a doubt.", "r²SCAN": -1.03, "r²SCAN+rVV10": -1.2, "PBEsol": -1.21, "RPBE": -0.66}, {"member": "C49 TiSi₂ (Ti site)", "note": "In the lowest interstitial at least one of the host's atoms has left its own site, which may take a high barrier. The values assume that such an atom stays near, though it may go off altogether and leave the guest with a vacancy. By the quicker settings, the guest in the undisturbed crystal lies about 0.9 eV higher, and would have a higher solution energy, a stronger binding to vacancies and perhaps a lower barrier, by up to that much. Its own record lists a doubt.", "r²SCAN": 3.61, "r²SCAN+rVV10": 3.47, "PBEsol": 3.1, "RPBE": 3.37}, {"member": "TiSi (Si site)", "r²SCAN": -1.46, "r²SCAN+rVV10": -1.63, "PBEsol": -1.65, "RPBE": -1.03}, {"member": "TiSi (Ti site)", "note": "That vacancy isn't a plain one: with the guest a host atom takes another element's site.", "r²SCAN": 2.7, "r²SCAN+rVV10": 2.52, "PBEsol": 2.02, "RPBE": 2.61}, {"member": "TiSi₂ (Si site)", "note": "In the lowest interstitial at least one of the host's atoms has left its own site, which may take a high barrier. The values assume that such an atom stays near, though it may go off altogether and leave the guest with a vacancy. By the quicker settings, the guest in the undisturbed crystal lies about 0.3 eV higher, and would have a higher solution energy, a stronger binding to vacancies and perhaps a lower barrier, by up to that much. Its own record lists a doubt.", "r²SCAN": -1.45, "r²SCAN+rVV10": -1.62, "PBEsol": -1.63, "RPBE": -1.03}, {"member": "TiSi₂ (Ti site)", "note": "In the lowest interstitial at least one of the host's atoms has left its own site, which may take a high barrier. The values assume that such an atom stays near, though it may go off altogether and leave the guest with a vacancy. By the quicker settings, the guest in the undisturbed crystal lies about 0.3 eV higher, and would have a higher solution energy, a stronger binding to vacancies and perhaps a lower barrier, by up to that much. That vacancy isn't a plain one: with the guest a host atom takes another element's site. Its own record lists a doubt.", "r²SCAN": 3.29, "r²SCAN+rVV10": 3.12, "PBEsol": 2.67, "RPBE": 3.23}, {"member": "Ti₅Si₃ (Si site)", "r²SCAN": -2.09, "r²SCAN+rVV10": -2.27, "PBEsol": -2.23, "RPBE": -1.6}, {"member": "Ti₅Si₃ (Ti site)", "note": "Ti has 2 kinds of site, and its lowest vacancy found is on the Wyckoff site 4d with or without the guest. That vacancy isn't a plain one: with the guest a host atom takes another element's site. The guest is hardly bound, or repelled, at the places tried near that vacancy, and one further off may bind it more.", "r²SCAN": -0.09, "r²SCAN+rVV10": -0.3, "PBEsol": -0.64, "RPBE": 0.13}, {"member": "VSi₂ (Si site)", "r²SCAN": -1.04, "r²SCAN+rVV10": -1.22, "PBEsol": -1.27, "RPBE": -0.68}, {"member": "VSi₂ (V site)", "note": "That vacancy isn't a plain one: with the guest a host atom takes another element's site.", "r²SCAN": 3.45, "r²SCAN+rVV10": 3.25, "PBEsol": 2.66, "RPBE": 3.32}, {"member": "CoSi (Co site)", "note": "That vacancy isn't a plain one: with the guest a host atom takes another element's site. Its own record lists a doubt.", "r²SCAN": 2.83, "r²SCAN+rVV10": 2.65, "PBEsol": 2.44, "RPBE": 2.89}, {"member": "CoSi (Si site)", "note": "Its own record lists a doubt.", "r²SCAN": -0.44, "r²SCAN+rVV10": -0.62, "PBEsol": -0.73, "RPBE": -0.15}, {"member": "CoSi₂ (Co site)", "r²SCAN": 0.48, "r²SCAN+rVV10": 0.28, "PBEsol": 0.44, "RPBE": 0.9}, {"member": "CoSi₂ (Si site)", "r²SCAN": -0.95, "r²SCAN+rVV10": -1.13, "PBEsol": -1.11, "RPBE": -0.55}, {"member": "NiSi (Ni site)", "note": "In the lowest interstitial at least one of the host's atoms has left its own site, which may take a high barrier. The values assume that such an atom stays near, though it may go off altogether and leave the guest with a vacancy. By the quicker settings, the guest in the undisturbed crystal lies about 1.6 eV higher, and would have a higher solution energy, a stronger binding to vacancies and perhaps a lower barrier, by up to that much. That vacancy isn't a plain one: with the guest a host atom takes another element's site. Its own record lists a doubt.", "r²SCAN": 1.94, "r²SCAN+rVV10": 1.76, "PBEsol": 1.56, "RPBE": 2.06}, {"member": "NiSi (Si site)", "note": "In the lowest interstitial at least one of the host's atoms has left its own site, which may take a high barrier. The values assume that such an atom stays near, though it may go off altogether and leave the guest with a vacancy. By the quicker settings, the guest in the undisturbed crystal lies about 1.6 eV higher, and would have a higher solution energy, a stronger binding to vacancies and perhaps a lower barrier, by up to that much. Its own record lists a doubt.", "r²SCAN": -0.8, "r²SCAN+rVV10": -0.97, "PBEsol": -0.95, "RPBE": -0.41}, {"member": "NiSi₂ (Ni site)", "note": "That vacancy isn't a plain one: with the guest a host atom takes another element's site.", "r²SCAN": 2.7, "r²SCAN+rVV10": 2.54, "PBEsol": 2.07, "RPBE": 2.34}, {"member": "NiSi₂ (Si site)", "r²SCAN": -0.33, "r²SCAN+rVV10": -0.48, "PBEsol": -0.61, "RPBE": -0.15}, {"member": "Ni₂Si (Ni site)", "note": "In the lowest interstitial at least one of the host's atoms has left its own site, which may take a high barrier. The values assume that such an atom stays near, though it may go off altogether and leave the guest with a vacancy. By the quicker settings, the guest in the undisturbed crystal lies about 0.6 eV higher, and would have a higher solution energy, a stronger binding to vacancies and perhaps a lower barrier, by up to that much. Ni has 2 kinds of site, and its lowest vacancy found is on the Wyckoff site 4c alone, and on another site 4c with the guest, so the binding energy includes that move. That vacancy isn't a plain one: with the guest a host atom takes another element's site. Its own record lists a doubt.", "r²SCAN": 1.08, "r²SCAN+rVV10": 0.89, "PBEsol": 0.7, "RPBE": 1.4}, {"member": "Ni₂Si (Si site)", "note": "In the lowest interstitial at least one of the host's atoms has left its own site, which may take a high barrier. The values assume that such an atom stays near, though it may go off altogether and leave the guest with a vacancy. By the quicker settings, the guest in the undisturbed crystal lies about 0.6 eV higher, and would have a higher solution energy, a stronger binding to vacancies and perhaps a lower barrier, by up to that much. Its own record lists a doubt.", "r²SCAN": -0.58, "r²SCAN+rVV10": -0.74, "PBEsol": -0.72, "RPBE": -0.22}, {"member": "Ni₃Si (Ni site)", "note": "That vacancy isn't a plain one: with the guest a host atom takes another element's site. Its own record lists a doubt.", "r²SCAN": -0.56, "r²SCAN+rVV10": -0.74, "PBEsol": -0.89, "RPBE": -0.2}, {"member": "Ni₃Si (Si site)", "note": "Its own record lists a doubt.", "r²SCAN": -0.31, "r²SCAN+rVV10": -0.48, "PBEsol": -0.53, "RPBE": 0.03}, {"member": "ZrSi₂ (Si site)", "note": "In the lowest interstitial at least one of the host's atoms has left its own site, which may take a high barrier. The values assume that such an atom stays near, though it may go off altogether and leave the guest with a vacancy. By the quicker settings, the guest in the undisturbed crystal lies about 1.2 eV higher, and would have a higher solution energy, a stronger binding to vacancies and perhaps a lower barrier, by up to that much. Si has 2 kinds of site, and its lowest vacancy found is on the Wyckoff site 4c with or without the guest. Its own record lists a doubt.", "r²SCAN": -1.05, "r²SCAN+rVV10": -1.22, "PBEsol": -1.16, "RPBE": -0.64}, {"member": "ZrSi₂ (Zr site)", "note": "In the lowest interstitial at least one of the host's atoms has left its own site, which may take a high barrier. The values assume that such an atom stays near, though it may go off altogether and leave the guest with a vacancy. By the quicker settings, the guest in the undisturbed crystal lies about 1.2 eV higher, and would have a higher solution energy, a stronger binding to vacancies and perhaps a lower barrier, by up to that much. That vacancy isn't a plain one: with the guest a host atom takes another element's site. Its own record lists a doubt.", "r²SCAN": 3.26, "r²SCAN+rVV10": 3.1, "PBEsol": 2.85, "RPBE": 3.19}, {"member": "NbSi₂ (Nb site)", "note": "That vacancy isn't a plain one: with the guest a host atom leaves its site.", "r²SCAN": 3.71, "r²SCAN+rVV10": 3.53, "PBEsol": 2.98, "RPBE": 3.58}, {"member": "NbSi₂ (Si site)", "r²SCAN": -1.09, "r²SCAN+rVV10": -1.26, "PBEsol": -1.27, "RPBE": -0.7}, {"member": "MoSi₂ (Mo site)", "note": "Its own record lists a doubt.", "r²SCAN": 4.93, "r²SCAN+rVV10": 4.77, "PBEsol": 4.14, "RPBE": 4.57}, {"member": "MoSi₂ (Si site)", "note": "Its own record lists a doubt.", "r²SCAN": -0.67, "r²SCAN+rVV10": -0.84, "PBEsol": -0.92, "RPBE": -0.34}, {"member": "Mo₃Si (Mo site)", "r²SCAN": 0.43, "r²SCAN+rVV10": 0.24, "PBEsol": -0.04, "RPBE": 0.55}, {"member": "Mo₃Si (Si site)", "r²SCAN": -0.37, "r²SCAN+rVV10": -0.55, "PBEsol": -0.63, "RPBE": -0.04}, {"member": "RhSi (Rh site)", "note": "In the lowest interstitial at least one of the host's atoms has left its own site, which may take a high barrier. The values assume that such an atom stays near, though it may go off altogether and leave the guest with a vacancy. By the quicker settings, the guest in the undisturbed crystal lies about 0.8 eV higher, and would have a higher solution energy, a stronger binding to vacancies and perhaps a lower barrier, by up to that much. That vacancy isn't a plain one: with the guest a host atom takes another element's site. Its own record lists a doubt.", "r²SCAN": 2.16, "r²SCAN+rVV10": 1.96, "PBEsol": 1.73, "RPBE": 2.26}, {"member": "RhSi (Si site)", "note": "In the lowest interstitial at least one of the host's atoms has left its own site, which may take a high barrier. The values assume that such an atom stays near, though it may go off altogether and leave the guest with a vacancy. By the quicker settings, the guest in the undisturbed crystal lies about 0.8 eV higher, and would have a higher solution energy, a stronger binding to vacancies and perhaps a lower barrier, by up to that much. Its own record lists a doubt.", "r²SCAN": -0.78, "r²SCAN+rVV10": -0.95, "PBEsol": -0.89, "RPBE": -0.39}, {"member": "Pd₂Si (Pd site)", "note": "Pd has 2 kinds of site, and its lowest vacancy found is on the Wyckoff site 3g with or without the guest. That vacancy isn't a plain one: with the guest a host atom leaves its site.", "r²SCAN": 0.99, "r²SCAN+rVV10": 0.92, "PBEsol": 0.86, "RPBE": 1.15}, {"member": "Pd₂Si (Si site)", "note": "Si has 2 kinds of site, and its lowest vacancy found is on the Wyckoff site 2c with or without the guest.", "r²SCAN": -0.46, "r²SCAN+rVV10": -0.62, "PBEsol": -0.51, "RPBE": -0.05}, {"member": "TaSi₂ (Si site)", "r²SCAN": -0.91, "r²SCAN+rVV10": -1.08, "PBEsol": -1.1, "RPBE": -0.54}, {"member": "TaSi₂ (Ta site)", "r²SCAN": 3.69, "r²SCAN+rVV10": 3.52, "PBEsol": 2.91, "RPBE": 3.42}, {"member": "WSi₂ (Si site)", "note": "Its own record lists a doubt.", "r²SCAN": -0.51, "r²SCAN+rVV10": -0.68, "PBEsol": -0.76, "RPBE": -0.19}, {"member": "WSi₂ (W site)", "note": "Its own record lists a doubt.", "r²SCAN": 4.47, "r²SCAN+rVV10": 4.31, "PBEsol": 3.67, "RPBE": 4.08}, {"member": "IrSi (Ir site)", "note": "In the lowest interstitial at least one of the host's atoms has left its own site, which may take a high barrier. The values assume that such an atom stays near, though it may go off altogether and leave the guest with a vacancy. By the quicker settings, the guest in the undisturbed crystal lies about 0.9 eV higher, and would have a higher solution energy, a stronger binding to vacancies and perhaps a lower barrier, by up to that much. That vacancy isn't a plain one: with the guest a host atom takes another element's site. Its own record lists a doubt.", "r²SCAN": 1.0, "r²SCAN+rVV10": 0.84, "PBEsol": 0.83, "RPBE": 1.2}, {"member": "IrSi (Si site)", "note": "In the lowest interstitial at least one of the host's atoms has left its own site, which may take a high barrier. The values assume that such an atom stays near, though it may go off altogether and leave the guest with a vacancy. By the quicker settings, the guest in the undisturbed crystal lies about 0.9 eV higher, and would have a higher solution energy, a stronger binding to vacancies and perhaps a lower barrier, by up to that much. Its own record lists a doubt.", "r²SCAN": -0.65, "r²SCAN+rVV10": -0.82, "PBEsol": -0.79, "RPBE": -0.3}], "agreement": {"margin": 0.03, "all methods": {"on_each_member's_sign": {"agree": 37, "disagree": 2, "too_close_to_tell": 1}, "on_each_pair's_order": {"agree": 740, "disagree": 15, "too_close_to_tell": 25}}, "r²SCAN+rVV10 against r²SCAN": {"on_each_member's_sign": {"agree": 40, "disagree": 0}, "on_each_pair's_order": {"agree": 766, "disagree": 0, "too_close_to_tell": 14}, "mean_difference": -0.171, "mean_absolute_difference_as_percent_of_the_mean_size": 10.6, "mean_absolute_difference_in_changes_between_members_as_percent_of_their_mean_size": 0.9}, "PBEsol against r²SCAN": {"on_each_member's_sign": {"agree": 39, "disagree": 1}, "on_each_pair's_order": {"agree": 742, "disagree": 11, "too_close_to_tell": 27}, "mean_difference": -0.343, "mean_absolute_difference_as_percent_of_the_mean_size": 21.3, "mean_absolute_difference_in_changes_between_members_as_percent_of_their_mean_size": 11.7}, "RPBE against r²SCAN": {"on_each_member's_sign": {"agree": 38, "disagree": 1, "too_close_to_tell": 1}, "on_each_pair's_order": {"agree": 759, "disagree": 2, "too_close_to_tell": 19}, "mean_difference": 0.183, "mean_absolute_difference_as_percent_of_the_mean_size": 17.9, "mean_absolute_difference_in_changes_between_members_as_percent_of_their_mean_size": 12.8}}}, {"quantity": "the static binding energy of an interstitial guest to the vacancy, positive where they attract, in eV", "methods_and_checks": ["Calculated in VASP, in an ideal crystal, at r²SCAN's structures, which began from learned potentials' searches. The other methods are single points. We found no sound measurement for this sort of guest and host, so these values are unchecked."], "members": [{"member": "C49 TiSi₂ (Si site)", "note": "In the lowest interstitial at least one of the host's atoms has left its own site, which may take a high barrier. The values assume that such an atom stays near, though it may go off altogether and leave the guest with a vacancy. By the quicker settings, the guest in the undisturbed crystal lies about 0.9 eV higher, and would have a higher solution energy, a stronger binding to vacancies and perhaps a lower barrier, by up to that much. Si has 2 kinds of site, and its lowest vacancy found is on the Wyckoff site 4c with or without the guest. Its own record lists a doubt.", "r²SCAN": 5.22, "r²SCAN+rVV10": 5.35, "PBEsol": 5.54, "RPBE": 4.9}, {"member": "C49 TiSi₂ (Ti site)", "note": "In the lowest interstitial at least one of the host's atoms has left its own site, which may take a high barrier. The values assume that such an atom stays near, though it may go off altogether and leave the guest with a vacancy. By the quicker settings, the guest in the undisturbed crystal lies about 0.9 eV higher, and would have a higher solution energy, a stronger binding to vacancies and perhaps a lower barrier, by up to that much. Its own record lists a doubt.", "r²SCAN": 2.81, "r²SCAN+rVV10": 2.87, "PBEsol": 3.03, "RPBE": 2.77}, {"member": "TiSi (Si site)", "r²SCAN": 6.38, "r²SCAN+rVV10": 6.49, "PBEsol": 6.18, "RPBE": 5.71}, {"member": "TiSi (Ti site)", "note": "That vacancy isn't a plain one: with the guest a host atom takes another element's site.", "r²SCAN": 2.8, "r²SCAN+rVV10": 2.9, "PBEsol": 2.94, "RPBE": 2.62}, {"member": "TiSi₂ (Si site)", "note": "In the lowest interstitial at least one of the host's atoms has left its own site, which may take a high barrier. The values assume that such an atom stays near, though it may go off altogether and leave the guest with a vacancy. By the quicker settings, the guest in the undisturbed crystal lies about 0.3 eV higher, and would have a higher solution energy, a stronger binding to vacancies and perhaps a lower barrier, by up to that much. Its own record lists a doubt.", "r²SCAN": 4.96, "r²SCAN+rVV10": 5.12, "PBEsol": 5.45, "RPBE": 4.83}, {"member": "TiSi₂ (Ti site)", "note": "In the lowest interstitial at least one of the host's atoms has left its own site, which may take a high barrier. The values assume that such an atom stays near, though it may go off altogether and leave the guest with a vacancy. By the quicker settings, the guest in the undisturbed crystal lies about 0.3 eV higher, and would have a higher solution energy, a stronger binding to vacancies and perhaps a lower barrier, by up to that much. That vacancy isn't a plain one: with the guest a host atom takes another element's site. Its own record lists a doubt.", "r²SCAN": 1.93, "r²SCAN+rVV10": 2.04, "PBEsol": 2.39, "RPBE": 2.03}, {"member": "Ti₅Si₃ (Si site)", "r²SCAN": 2.88, "r²SCAN+rVV10": 2.94, "PBEsol": 2.77, "RPBE": 2.54}, {"member": "Ti₅Si₃ (Ti site)", "note": "Ti has 2 kinds of site, and its lowest vacancy found is on the Wyckoff site 4d with or without the guest. That vacancy isn't a plain one: with the guest a host atom takes another element's site. The guest is hardly bound, or repelled, at the places tried near that vacancy, and one further off may bind it more.", "r²SCAN": -0.32, "r²SCAN+rVV10": -0.26, "PBEsol": -0.01, "RPBE": -0.27}, {"member": "VSi₂ (Si site)", "r²SCAN": 6.34, "r²SCAN+rVV10": 6.48, "PBEsol": 6.53, "RPBE": 5.98}, {"member": "VSi₂ (V site)", "note": "That vacancy isn't a plain one: with the guest a host atom takes another element's site.", "r²SCAN": 2.91, "r²SCAN+rVV10": 3.03, "PBEsol": 3.29, "RPBE": 2.9}, {"member": "CoSi (Co site)", "note": "That vacancy isn't a plain one: with the guest a host atom takes another element's site. Its own record lists a doubt.", "r²SCAN": 3.38, "r²SCAN+rVV10": 3.5, "PBEsol": 3.55, "RPBE": 3.1}, {"member": "CoSi (Si site)", "note": "Its own record lists a doubt.", "r²SCAN": 8.14, "r²SCAN+rVV10": 8.34, "PBEsol": 8.24, "RPBE": 7.27}, {"member": "CoSi₂ (Co site)", "r²SCAN": 1.83, "r²SCAN+rVV10": 1.83, "PBEsol": 1.66, "RPBE": 1.57}, {"member": "CoSi₂ (Si site)", "r²SCAN": 3.51, "r²SCAN+rVV10": 3.58, "PBEsol": 3.5, "RPBE": 2.96}, {"member": "NiSi (Ni site)", "note": "In the lowest interstitial at least one of the host's atoms has left its own site, which may take a high barrier. The values assume that such an atom stays near, though it may go off altogether and leave the guest with a vacancy. By the quicker settings, the guest in the undisturbed crystal lies about 1.6 eV higher, and would have a higher solution energy, a stronger binding to vacancies and perhaps a lower barrier, by up to that much. That vacancy isn't a plain one: with the guest a host atom takes another element's site. Its own record lists a doubt.", "r²SCAN": 1.95, "r²SCAN+rVV10": 2.01, "PBEsol": 1.98, "RPBE": 1.74}, {"member": "NiSi (Si site)", "note": "In the lowest interstitial at least one of the host's atoms has left its own site, which may take a high barrier. The values assume that such an atom stays near, though it may go off altogether and leave the guest with a vacancy. By the quicker settings, the guest in the undisturbed crystal lies about 1.6 eV higher, and would have a higher solution energy, a stronger binding to vacancies and perhaps a lower barrier, by up to that much. Its own record lists a doubt.", "r²SCAN": 4.28, "r²SCAN+rVV10": 4.43, "PBEsol": 4.52, "RPBE": 3.83}, {"member": "NiSi₂ (Ni site)", "note": "That vacancy isn't a plain one: with the guest a host atom takes another element's site.", "r²SCAN": 3.09, "r²SCAN+rVV10": 3.09, "PBEsol": 2.85, "RPBE": 2.73}, {"member": "NiSi₂ (Si site)", "r²SCAN": 3.86, "r²SCAN+rVV10": 3.94, "PBEsol": 3.94, "RPBE": 3.7}, {"member": "Ni₂Si (Ni site)", "note": "In the lowest interstitial at least one of the host's atoms has left its own site, which may take a high barrier. The values assume that such an atom stays near, though it may go off altogether and leave the guest with a vacancy. By the quicker settings, the guest in the undisturbed crystal lies about 0.6 eV higher, and would have a higher solution energy, a stronger binding to vacancies and perhaps a lower barrier, by up to that much. Ni has 2 kinds of site, and its lowest vacancy found is on the Wyckoff site 4c alone, and on another site 4c with the guest, so the binding energy includes that move. That vacancy isn't a plain one: with the guest a host atom takes another element's site. Its own record lists a doubt.", "r²SCAN": 2.44, "r²SCAN+rVV10": 2.54, "PBEsol": 2.55, "RPBE": 2.19}, {"member": "Ni₂Si (Si site)", "note": "In the lowest interstitial at least one of the host's atoms has left its own site, which may take a high barrier. The values assume that such an atom stays near, though it may go off altogether and leave the guest with a vacancy. By the quicker settings, the guest in the undisturbed crystal lies about 0.6 eV higher, and would have a higher solution energy, a stronger binding to vacancies and perhaps a lower barrier, by up to that much. Its own record lists a doubt.", "r²SCAN": 4.98, "r²SCAN+rVV10": 5.12, "PBEsol": 5.07, "RPBE": 4.48}, {"member": "Ni₃Si (Ni site)", "note": "That vacancy isn't a plain one: with the guest a host atom takes another element's site. Its own record lists a doubt.", "r²SCAN": 4.13, "r²SCAN+rVV10": 4.33, "PBEsol": 4.28, "RPBE": 3.43}, {"member": "Ni₃Si (Si site)", "note": "Its own record lists a doubt.", "r²SCAN": 6.01, "r²SCAN+rVV10": 6.27, "PBEsol": 6.29, "RPBE": 5.12}, {"member": "ZrSi₂ (Si site)", "note": "In the lowest interstitial at least one of the host's atoms has left its own site, which may take a high barrier. The values assume that such an atom stays near, though it may go off altogether and leave the guest with a vacancy. By the quicker settings, the guest in the undisturbed crystal lies about 1.2 eV higher, and would have a higher solution energy, a stronger binding to vacancies and perhaps a lower barrier, by up to that much. Si has 2 kinds of site, and its lowest vacancy found is on the Wyckoff site 4c with or without the guest. Its own record lists a doubt.", "r²SCAN": 3.91, "r²SCAN+rVV10": 4.01, "PBEsol": 4.19, "RPBE": 3.78}, {"member": "ZrSi₂ (Zr site)", "note": "In the lowest interstitial at least one of the host's atoms has left its own site, which may take a high barrier. The values assume that such an atom stays near, though it may go off altogether and leave the guest with a vacancy. By the quicker settings, the guest in the undisturbed crystal lies about 1.2 eV higher, and would have a higher solution energy, a stronger binding to vacancies and perhaps a lower barrier, by up to that much. That vacancy isn't a plain one: with the guest a host atom takes another element's site. Its own record lists a doubt.", "r²SCAN": 2.41, "r²SCAN+rVV10": 2.48, "PBEsol": 2.58, "RPBE": 2.41}, {"member": "NbSi₂ (Nb site)", "note": "That vacancy isn't a plain one: with the guest a host atom leaves its site.", "r²SCAN": 2.3, "r²SCAN+rVV10": 2.41, "PBEsol": 2.69, "RPBE": 2.39}, {"member": "NbSi₂ (Si site)", "r²SCAN": 5.55, "r²SCAN+rVV10": 5.7, "PBEsol": 5.87, "RPBE": 5.39}, {"member": "MoSi₂ (Mo site)", "note": "Its own record lists a doubt.", "r²SCAN": 3.82, "r²SCAN+rVV10": 3.91, "PBEsol": 3.97, "RPBE": 3.74}, {"member": "MoSi₂ (Si site)", "note": "Its own record lists a doubt.", "r²SCAN": 7.79, "r²SCAN+rVV10": 7.93, "PBEsol": 7.76, "RPBE": 7.18}, {"member": "Mo₃Si (Mo site)", "r²SCAN": 6.27, "r²SCAN+rVV10": 6.46, "PBEsol": 6.48, "RPBE": 5.86}, {"member": "Mo₃Si (Si site)", "r²SCAN": 8.55, "r²SCAN+rVV10": 8.77, "PBEsol": 8.62, "RPBE": 7.89}, {"member": "RhSi (Rh site)", "note": "In the lowest interstitial at least one of the host's atoms has left its own site, which may take a high barrier. The values assume that such an atom stays near, though it may go off altogether and leave the guest with a vacancy. By the quicker settings, the guest in the undisturbed crystal lies about 0.8 eV higher, and would have a higher solution energy, a stronger binding to vacancies and perhaps a lower barrier, by up to that much. That vacancy isn't a plain one: with the guest a host atom takes another element's site. Its own record lists a doubt.", "r²SCAN": 2.34, "r²SCAN+rVV10": 2.45, "PBEsol": 2.68, "RPBE": 2.34}, {"member": "RhSi (Si site)", "note": "In the lowest interstitial at least one of the host's atoms has left its own site, which may take a high barrier. The values assume that such an atom stays near, though it may go off altogether and leave the guest with a vacancy. By the quicker settings, the guest in the undisturbed crystal lies about 0.8 eV higher, and would have a higher solution energy, a stronger binding to vacancies and perhaps a lower barrier, by up to that much. Its own record lists a doubt.", "r²SCAN": 5.38, "r²SCAN+rVV10": 5.55, "PBEsol": 5.71, "RPBE": 5.04}, {"member": "Pd₂Si (Pd site)", "note": "Pd has 2 kinds of site, and its lowest vacancy found is on the Wyckoff site 3g with or without the guest. That vacancy isn't a plain one: with the guest a host atom leaves its site.", "r²SCAN": 0.18, "r²SCAN+rVV10": 0.23, "PBEsol": 0.22, "RPBE": 0.17}, {"member": "Pd₂Si (Si site)", "note": "Si has 2 kinds of site, and its lowest vacancy found is on the Wyckoff site 2c with or without the guest.", "r²SCAN": 2.39, "r²SCAN+rVV10": 2.58, "PBEsol": 2.83, "RPBE": 2.01}, {"member": "TaSi₂ (Si site)", "r²SCAN": 6.0, "r²SCAN+rVV10": 6.14, "PBEsol": 6.23, "RPBE": 5.72}, {"member": "TaSi₂ (Ta site)", "r²SCAN": 2.83, "r²SCAN+rVV10": 2.93, "PBEsol": 3.19, "RPBE": 2.95}, {"member": "WSi₂ (Si site)", "note": "Its own record lists a doubt.", "r²SCAN": 8.09, "r²SCAN+rVV10": 8.26, "PBEsol": 8.22, "RPBE": 7.52}, {"member": "WSi₂ (W site)", "note": "Its own record lists a doubt.", "r²SCAN": 4.42, "r²SCAN+rVV10": 4.52, "PBEsol": 4.69, "RPBE": 4.36}, {"member": "IrSi (Ir site)", "note": "In the lowest interstitial at least one of the host's atoms has left its own site, which may take a high barrier. The values assume that such an atom stays near, though it may go off altogether and leave the guest with a vacancy. By the quicker settings, the guest in the undisturbed crystal lies about 0.9 eV higher, and would have a higher solution energy, a stronger binding to vacancies and perhaps a lower barrier, by up to that much. That vacancy isn't a plain one: with the guest a host atom takes another element's site. Its own record lists a doubt.", "r²SCAN": 1.87, "r²SCAN+rVV10": 1.94, "PBEsol": 1.93, "RPBE": 1.79}, {"member": "IrSi (Si site)", "note": "In the lowest interstitial at least one of the host's atoms has left its own site, which may take a high barrier. The values assume that such an atom stays near, though it may go off altogether and leave the guest with a vacancy. By the quicker settings, the guest in the undisturbed crystal lies about 0.9 eV higher, and would have a higher solution energy, a stronger binding to vacancies and perhaps a lower barrier, by up to that much. Its own record lists a doubt.", "r²SCAN": 5.19, "r²SCAN+rVV10": 5.33, "PBEsol": 5.37, "RPBE": 4.82}], "agreement": {"margin": 0.03, "all methods": {"on_each_member's_sign": {"agree": 39, "disagree": 0, "too_close_to_tell": 1}, "on_each_pair's_order": {"agree": 736, "disagree": 33, "too_close_to_tell": 11}}, "r²SCAN+rVV10 against r²SCAN": {"on_each_member's_sign": {"agree": 40, "disagree": 0}, "on_each_pair's_order": {"agree": 763, "disagree": 1, "too_close_to_tell": 16}, "mean_difference": 0.118, "mean_absolute_difference_as_percent_of_the_mean_size": 2.9, "mean_absolute_difference_in_changes_between_members_as_percent_of_their_mean_size": 2.6}, "PBEsol against r²SCAN": {"on_each_member's_sign": {"agree": 39, "disagree": 0, "too_close_to_tell": 1}, "on_each_pair's_order": {"agree": 747, "disagree": 19, "too_close_to_tell": 14}, "mean_difference": 0.174, "mean_absolute_difference_as_percent_of_the_mean_size": 5.2, "mean_absolute_difference_in_changes_between_members_as_percent_of_their_mean_size": 8.3}, "RPBE against r²SCAN": {"on_each_member's_sign": {"agree": 40, "disagree": 0}, "on_each_pair's_order": {"agree": 743, "disagree": 22, "too_close_to_tell": 15}, "mean_difference": -0.283, "mean_absolute_difference_as_percent_of_the_mean_size": 7.4, "mean_absolute_difference_in_changes_between_members_as_percent_of_their_mean_size": 12.6}}}]}